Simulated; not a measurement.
{"formula": "Ti6RhGe2", "space_group": "P-62m", "property": "plasma frequency and Fermi velocity", "method": {"name": "r²SCAN", "program": "The DFT code and BoltzTraP2 26.3.1", "known_error": "In our tests on 28 metals, its plasma frequencies missed the measured ones by 13% in the median and were mostly too high, most of all in the magnets Fe and FeSn, at 1.7 and 2.6 times the measured."}, "notes": ["BoltzTraP2 interpolated the bands from 2184 irreducible k-points. The sums over the Fermi surface are at 300 K, without spin–orbit coupling. The plasma frequency is Drude's, unscreened. All electrons are taken to have one mean free path λ, which isn't calculated. Correlations that make electrons heavier are left out.", "These are the figures of the magnetic order that is given, and can change much with that order.", "The remaining notes are on the crystal's structure and ground state.", "r²SCAN can give a metal moments that are too large, or that the real one lacks, and can choose the wrong order."], "values": {"plasma_frequency_eV": 2.29, "rms_fermi_velocity_1e5_m_per_s": 2.45, "resistivity_times_mean_free_path_1e-16_ohm_m2": 25.1, "lowest_plasma_frequency_eV": 1.74, "highest_plasma_frequency_eV": 3.12, "resistivity_times_mean_free_path_along_best_axis_1e-16_ohm_m2": 14.6, "resistivity_times_mean_free_path_along_worst_axis_1e-16_ohm_m2": 39.0}, "structure": {"cell": {"a": 7.235, "c": 3.227}, "sites": [["Ti", "3f", 0.4066, 0, 0], ["Ti", "3g", 0.7364, 0, 0.5], ["Rh", "1a", 0, 0, 0], ["Ge", "2d", "1/3", "2/3", 0.5]], "relaxed_in": "r²SCAN", "starting_structure": "a guess, made by putting other elements into a known structure and scaling its cell"}, "ground_state": {"method": "r²SCAN", "program": "dft", "energy_above_hull_meV_per_atom": 72, "magnetic_order": "antiferromagnetic"}, "notes_on_the_results": {"notes": ["The plasma frequency is 1.74 eV in the ab plane and 3.12 along c, with a root mean square of 2.29. On their own k-mesh, these sums have 0.54 states per eV and atom at the Fermi level.", "The resistivity times λ is 39.0 × 10⁻¹⁶ Ω m² in the ab plane and 14.6 along c, with a harmonic mean of 25.1."]}, "run_times": {"this_property": ["r²SCAN single point with band energies, 14 runs (18 atoms, 392 k-points, spin-polarised): from 83 s (bands at 58 k-points) to 3.6 min (bands at 320 k-points) on 16 vCPUs (AMD EPYC), summing to 39 min.", "BoltzTraP2, band interpolation and Boltzmann transport, 5 runs (18 atoms, 26 bands): from 5 s (58 irreducible k-points) to 45 s (2,184 irreducible k-points) on 4 vCPUs (AMD EPYC), summing to 74 s.", "Together these used 10 vCPU-hours."]}}